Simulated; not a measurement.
{"formula": "WNBr3", "space_group": "P-1", "property": "band gap", "method": {"name": "HSE06, without phonons or spin–orbit coupling, but for the values that name the coupling", "program": "dft", "known_error": "We have no test on such crystals, and in our tests on other compounds of early transition metals HSE06 was usually wider than the measured gap, mostly an edge of absorption, by 0.4 to 1.0 eV."}, "notes": ["HSE06's band edges were sought on its k-mesh, at points where the ground state's bands lie at or near their edges, and where its own levels pointed to a narrower gap. So a place that symmetry doesn't fix is usually taken from those bands, and is only rough.", "The change that spin–orbit coupling makes to the gap is from HSE06 made self-consistent with it.", "Coordinates of k are in the reciprocal axes of the conventional cell."], "values": {"band_gap_eV": 2.18, "gap_type": "indirect, but nearly direct", "valence_top_at": "zone-boundary point k = (0, 0.5, 0)", "conduction_bottom_at": "near k = (−0.19, 0.04, 0.14)", "least_direct_gap_eV": 2.21, "least_direct_gap_at": "zone-boundary point k = (0, 0.5, 0)", "band_gap_with_spin_orbit_eV": 2.1, "gap_type_with_spin_orbit": "indirect", "least_direct_gap_with_spin_orbit_eV": 2.18}, "structure": {"cell": {"a": 8.389, "b": 8.293, "c": 9.264, "alpha": 105.95, "beta": 99.29, "gamma": 111.3}, "sites": [["W", "2i", 0.0536, 0.0143, 0.2353], ["W", "2i", 0.3458, 0.1249, 0.6228], ["N", "2i", 0.1624, 0.0554, 0.6902], ["N", "2i", 0.2197, 0.066, 0.3999], ["Br", "2i", 0.0416, 0.3214, 0.8743], ["Br", "2i", 0.0523, 0.321, 0.2976], ["Br", "2i", 0.2393, 0.0779, 0.0537], ["Br", "2i", 0.3438, 0.8067, 0.5266], ["Br", "2i", 0.3909, 0.4437, 0.6638], ["Br", "2i", 0.415, 0.7727, 0.1378]], "relaxed_in": "r²SCAN+rVV10", "starting_structure": "a guess, made by putting other elements into another crystal's structure, and relaxing or resizing it with learned potentials"}, "ground_state": {"method": "r²SCAN+rVV10", "program": "dft", "energy_above_hull_meV_per_atom": 0, "band_gap_eV": 1.55, "band_gap_with_spin_orbit_eV": 1.48, "magnetic_order": "none"}, "run_times": {"this_property": ["HSE06 single point with band energies (20 atoms, 3×3×3 k-mesh, bands at 9 k-points): 43 s on 32 vCPUs (Intel Xeon).", "HSE06 single point with band energies (20 atoms, 8 k-points, bands at 1 k-point): 26 s on 16 vCPUs (Intel Xeon).", "HSE06+SOC single point with band energies (20 atoms, 8 k-points, bands at 1 k-point): 79 s on 32 vCPUs (Intel Xeon).", "Together these used 72 vCPU-minutes."]}}